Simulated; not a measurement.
{"formula": "Sr4Mg3F14", "space_group": "P-62m", "property": "Raman spectrum", "method": {"name": "harmonic modes at Γ, from force constants, Born charges and Raman tensors by perturbation theory in r²SCAN, with Placzek's formula for a powder's areas at 532 nm and 300 K, off resonance", "program": "The DFT code, with our own scripts for the modes, their symmetries and their areas", "known_error": "In our tests on 40 insulators, half of 110 measured Raman lines were met within 1.4%, and nine in ten within 7%; the line of largest area was the one that is measured strongest in 8 of 10 crystals (whose spectra we took from memory), and no efficiency was set against a measured one."}, "notes": ["Strongest means of largest area. Widths aren't calculated, and a narrow line may stand taller.", "Only a few kinds of bond are examined in naming a mode's motion, so it may also stretch others.", "Stability away from Γ wasn't calculated.", "The remaining notes are on the crystal's structure and ground state.", "The gap of a halide in r²SCAN is typically 25 to 35% too narrow, by our tests."], "caution": "Some of these results are doubtful; see the notes after them.", "values": {"lines_allowed_by_symmetry": 26, "strongest_line_cm-1": 246, "strongest_line_percent_of_area": 18, "strongest_line_efficiency_1e-9_per_cm_per_sr": 3.0, "total_efficiency_1e-9_per_cm_per_sr": 16, "lines": [{"frequency_cm-1": 108, "symmetry": "E″", "area_percent_of_strongest": 10, "kinetic_energy_and_motion": "Sr 74%, F 25%"}, {"frequency_cm-1": 113, "symmetry": "E′", "area_percent_of_strongest": 15, "kinetic_energy_and_motion": "F 70%, Sr 21%"}, {"frequency_cm-1": 127, "symmetry": "E′", "area_percent_of_strongest": 2, "kinetic_energy_and_motion": "Sr 41%, F 32%, Mg 27%"}, {"frequency_cm-1": 153, "symmetry": "E′", "area_percent_of_strongest": 2, "kinetic_energy_and_motion": "Sr 80%, F 17%"}, {"frequency_cm-1": 172, "symmetry": "A1′", "area_percent_of_strongest": 68, "kinetic_energy_and_motion": "F 51%, Mg 48%"}, {"frequency_cm-1": 173, "symmetry": "E′", "area_percent_of_strongest": 4, "kinetic_energy_and_motion": "Sr 72%, F 16%"}, {"frequency_cm-1": 180, "symmetry": "E″", "area_percent_of_strongest": 10, "kinetic_energy_and_motion": "F 78%, Sr 22%"}, {"frequency_cm-1": 198, "symmetry": "E″", "area_percent_of_strongest": 66, "kinetic_energy_and_motion": "F 99%"}, {"frequency_cm-1": 200, "symmetry": "E′", "area_percent_of_strongest": "<1", "kinetic_energy_and_motion": "F 75%, Sr 17%"}, {"frequency_cm-1": 207, "symmetry": "E″", "area_percent_of_strongest": "<1", "kinetic_energy_and_motion": "F 61%, Mg 38%"}, {"frequency_cm-1": 216, "symmetry": "A1′", "area_percent_of_strongest": 10, "kinetic_energy_and_motion": "Sr 86%"}, {"frequency_cm-1": 216, "symmetry": "E′", "area_percent_of_strongest": 4, "kinetic_energy_and_motion": "F 86%"}, {"frequency_cm-1": 223, "symmetry": "A1′", "area_percent_of_strongest": 21, "kinetic_energy_and_motion": "F 62%, Mg 32%"}, {"frequency_cm-1": 246, "symmetry": "E″", "area_percent_of_strongest": 100, "kinetic_energy_and_motion": "F 100%"}, {"frequency_cm-1": 267, "symmetry": "E′", "area_percent_of_strongest": 87, "kinetic_energy_and_motion": "F 96%"}, {"frequency_cm-1": 285, "symmetry": "E′", "area_percent_of_strongest": 60, "kinetic_energy_and_motion": "F 88%"}, {"frequency_cm-1": 295, "symmetry": "E″", "area_percent_of_strongest": 12, "kinetic_energy_and_motion": "F 96%"}, {"frequency_cm-1": 335, "symmetry": "E′", "area_percent_of_strongest": 2, "kinetic_energy_and_motion": "F 63%, Mg 31%"}, {"frequency_cm-1": 348, "symmetry": "A1′", "area_percent_of_strongest": 12, "kinetic_energy_and_motion": "F 91%"}, {"frequency_cm-1": 358, "symmetry": "E′", "area_percent_of_strongest": 6, "kinetic_energy_and_motion": "F 98%; stretches Mg–F"}, {"frequency_cm-1": 408, "symmetry": "E′", "area_percent_of_strongest": 1, "kinetic_energy_and_motion": "F 61%, Mg 38%; stretches Mg–F"}, {"frequency_cm-1": 416, "symmetry": "A1′", "area_percent_of_strongest": 41, "kinetic_energy_and_motion": "F 91%; stretches Mg–F"}, {"frequency_cm-1": 446, "symmetry": "A1′", "area_percent_of_strongest": 14, "kinetic_energy_and_motion": "F 92%; stretches Mg–F"}, {"frequency_cm-1": 479, "symmetry": "E″", "area_percent_of_strongest": 2, "kinetic_energy_and_motion": "Mg 58%, F 41%; stretches Mg–F"}, {"frequency_cm-1": 484, "symmetry": "E′", "area_percent_of_strongest": "<1", "kinetic_energy_and_motion": "F 94%; stretches Mg–F"}, {"frequency_cm-1": 525, "symmetry": "E′", "area_percent_of_strongest": "<1", "kinetic_energy_and_motion": "F 65%, Mg 35%; stretches Mg–F"}], "optical_modes_by_where_symmetry_allows_them": {"Raman": "6A1′ + 7E″", "infrared": "7A2″", "Raman and infrared": "13E′", "neither Raman nor infrared": "3A1″ + 4A2′"}, "mean_electronic_permittivity": 2.17}, "structure": {"cell": {"a": 6.674, "c": 7.169}, "sites": [["Sr", "2c", "1/3", "2/3", 0], ["Sr", "2e", 0, 0, 0.2377], ["Mg", "3g", 0.4619, 0, 0.5], ["F", "2d", "1/3", "2/3", 0.5], ["F", "3f", 0.7345, 0, 0], ["F", "3g", 0.7571, 0, 0.5], ["F", "6i", 0.3928, 0, 0.2369]], "relaxed_in": "r²SCAN", "starting_structure": "a guess, made by putting other elements into another crystal's structure, and relaxing or resizing it with learned potentials"}, "ground_state": {"method": "r²SCAN", "program": "dft", "energy_above_hull_meV_per_atom": 25, "magnetic_order": "none"}, "notes_on_the_results": {"notes": ["The line at 267 cm⁻¹ is 87% as strong as the strongest, so a small error could make them change places.", "For the three strongest lines, the sites with at least 15% of the kinetic energy are: F3 (60%) and F2 (40%) in the E″ line at 246 cm⁻¹; F2 (78%) and F4 (15%) in the E′ line at 267 cm⁻¹; Mg (48%) and F4 (41%) in the A1′ line at 172 cm⁻¹. An element's sites are numbered in the structure's order.", "Polar modes are given at their transverse frequencies, with only the Raman area that is scattered within about 15 cm⁻¹ of those. Their longitudinal and oblique waves scatter at other frequencies, up to 580 cm⁻¹, and are left out of the lines, the total and the shares."]}, "run_times": {"this_property": ["r²SCAN DFPT Γ-point phonons, permittivity and Born charges with their ground state (21 atoms, 4×4×4 k-mesh, further k-points of its own for the field's response): 32 s on 16 vCPUs (AMD EPYC).", "r²SCAN DFPT Raman tensors and χ⁽²⁾ with their ground state (21 atoms, 3×3×3 k-mesh, further k-points of its own for the field's response): 49 s on 16 vCPUs (Intel Xeon).", "Together these used 22 vCPU-minutes."]}}